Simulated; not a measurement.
{"series": "Ir in place of Nb at the dislocations of Nb", "what_changes": "the dislocation", "about": "These values are gathered from the members' own records, and the series may have further members that aren't given here. A pair of members is compared in the methods that have both. The methods disagree on it if two put it in opposite orders, each by more than any stated margin, and it's otherwise too close to tell if one is within that margin. Signs are counted likewise. A percentage is null where the mean size is within the margin. Agreement between methods doesn't show that they're right.", "quantities": [{"quantity": "the binding energy at the best place found, in eV (positive for attraction)", "methods_and_checks": ["Plane-wave PAW DFT, on periodic arrays of dislocations 1 to 4 nm apart. PBEsol relaxed the structures, or RPBE those of Fe, Co and Ni, and the other methods are single points. This kind of calculation narrowly missed its check against measurements. r²SCAN gave 9 of 13 bindings within a factor of 1.5 (median error 18%), while H in Al, N in Fe, O in Ta and Ag in Al were 36 to 70% too weak. Differences between like cases had 13 of 16 signs right, but a median error of 53%, where 50% was allowed. That covers only the hosts Al, Fe, Ni, Cu, Ag, Ta and W."], "members": [{"member": "1/2⟨111⟩ edge dislocation", "PBEsol": 0.04, "r²SCAN": 0.04, "RPBE": 0.07}, {"member": "1/2⟨111⟩ screw dislocation", "note": "Its record lists doubts.", "PBEsol": -0.09, "r²SCAN": -0.07, "RPBE": -0.06}, {"member": "1/2⟨111⟩ 71° mixed dislocation", "PBEsol": 0.05, "r²SCAN": 0.07, "RPBE": 0.11}], "agreement": {"margin": 0.03, "all methods": {"on_each_member's_sign": {"agree": 3, "disagree": 0}, "on_each_pair's_order": {"agree": 2, "disagree": 0, "too_close_to_tell": 1}}, "r²SCAN against PBEsol": {"on_each_member's_sign": {"agree": 3, "disagree": 0}, "on_each_pair's_order": {"agree": 2, "disagree": 0, "too_close_to_tell": 1}, "mean_difference": 0.0133, "mean_absolute_difference_as_percent_of_the_mean_size": 22.2, "mean_absolute_difference_in_changes_between_members_as_percent_of_their_mean_size": 14.3}, "RPBE against PBEsol": {"on_each_member's_sign": {"agree": 3, "disagree": 0}, "on_each_pair's_order": {"agree": 2, "disagree": 0, "too_close_to_tell": 1}, "mean_difference": 0.04, "mean_absolute_difference_as_percent_of_the_mean_size": 66.7, "mean_absolute_difference_in_changes_between_members_as_percent_of_their_mean_size": 21.4}}}]}